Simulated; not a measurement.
{"formula": "LiBa2GaO4", "space_group": "P2_1/m", "property": "effective masses", "method": {"name": "r²SCAN without spin–orbit coupling or phonons, as the bare bands' conductivity masses, averaged over each edge's carriers at 300 K", "program": "The DFT code and BoltzTraP2 26.3.1", "known_error": "In our tests against HSE06 with spin–orbit coupling, r²SCAN's mean masses were 8% off for the electrons of 12 semiconductors and 13% off for the holes of nine, which were mostly too light."}, "notes": ["A carrier's mass is the harmonic mean over directions.", "The distance to the next band is the least at one k-point, among the states within 0.1 eV of the edge.", "Coordinates of k are in the reciprocal axes of the conventional cell.", "The remaining notes are on the crystal's structure and ground state.", "The gap in r²SCAN is typically 20 to 30% too narrow, by our tests."], "structure": {"cell": {"a": 6.226, "b": 5.846, "c": 7.249, "beta": 109.75}, "sites": [["Li", "2e", 0.1647, 0.25, 0.3545], ["Ba", "2e", 0.703, 0.25, 0.4193], ["Ba", "2e", 0.767, 0.25, 0.9412], ["Ga", "2e", 0.2135, 0.25, 0.793], ["O", "2e", 0.3857, 0.25, 0.0577], ["O", "2e", 0.3826, 0.25, 0.6196], ["O", "4f", 0.0142, 0.0036, 0.7362]], "relaxed_in": "r²SCAN", "starting_structure": "a guess, made by putting other elements into another crystal's structure, and relaxing or resizing it with learned potentials"}, "values": {"electron_mass_mₑ": 0.81, "electron_masses_by_direction_mₑ": {"at 3° from c": 0.5, "at 3° from the normal to the bc plane": 0.84, "along b": 2.0}, "electron_density_of_states_mass_mₑ": 0.96, "effective_density_of_conduction_states_at_300_K_per_cm3": 2.4e+19, "conduction_bottom_at": "zone-boundary point k = (0.5, 0, 0)", "distance_to_the_next_conduction_band_eV": 0.59, "hole_mass_mₑ": 2.5, "hole_masses_by_direction_mₑ": {"along b": 0.94, "at 2° from a": 7.4, "at 2° from the normal to the ab plane": 48}, "hole_density_of_states_mass_mₑ": 5.1, "effective_density_of_valence_states_at_300_K_per_cm3": 2.9e+20, "valence_top_at": "Γ", "distance_to_the_next_valence_band_eV": 0.01}, "ground_state": {"method": "r²SCAN", "program": "dft", "energy_above_hull_meV_per_atom": 0, "magnetic_order": "none"}, "run_times": {"this_property": ["r²SCAN single point with band energies, 5 runs (16 atoms, 36 k-points): from 8 s (bands at 320 k-points) to 15 s (bands at 281 k-points) on 16 vCPUs (AMD EPYC), summing to 58 s.", "BoltzTraP2, band interpolation and Boltzmann transport (16 atoms, 7 bands, 575 irreducible k-points): 8 s on 4 vCPUs (AMD EPYC).", "Together these used 16 vCPU-minutes."]}}